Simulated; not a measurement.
{"series": "Thermal ALD from TiCl4 and Al(CH3)3", "what_changes": "the film or its face", "about": "These values are gathered from the members' own records, and the series may have further members that aren't given here. A pair of members is compared in the methods that have both. The methods disagree on it if two put it in opposite orders, each by more than any stated margin, and it's otherwise too close to tell if one is within that margin. Signs are counted likewise. A percentage is null where the mean size is within the margin. Agreement between methods doesn't show that they're right.", "quantities": [{"quantity": "the width of the film's window of self-limited growth up to 400 °C, in K (25 for each temperature in it)", "methods_and_checks": ["Our own mean-field simulations of thermal ALD on one face of the film, every 25 °C from 50 to 650 °C, with rate constants from plane-wave DFT: rev-vdW-DF2's structures and vibrations, and each functional's single points. Doses are 10 Pa of the precursor for 2 s and 100 Pa of each co-reactant for 10 s. optB88-vdW is close kin to rev-vdW-DF2, and RPBE has no dispersion, which can give a molecule a false barrier to landing. The model has only the film's own surface and buries free carbon only where a quantity says so, so it can miss the decomposition that ends a real window. It assumes that by-products never return, so that an uphill cycle can run, that a dose of Si or B limits itself, and that just one layer of a compound film can react in a cycle, and mixes freely. It also assumes that H and a co-reactant's own species don't crowd the precursor's, though in DFT's layers they do. Many windows rest on that, so a note gives rev-vdW-DF2's value with shared crowding where it differs. Each cycle has its own list of steps, whose choice can change a carbon-bearing precursor's growth hundreds of times, and decide whether there is any. A full layer can jam, since a step's products need their whole size in it, which can give a false lack of growth. Growth can be very sensitive to those sizes: making one residue 7% smaller cut one cycle's a hundredfold, and giving fragments that differ only in H their own sizes, in place of one, moved some onsets by over 200 K, in several functionals alike. Growth counts as the film's where it's near its composition, the precursor doesn't go on depositing with its residues, and no one foreign solid stays favoured, with over one atom a nm² of its foreign elements on the face, through all the doses (in unlimited growth, the precursor's) of the last cycle, or of most of the last ones where they swing. One usually is after some dose, so a real film may be impure. Growth doesn't count as self-limited where a longer dose of the precursor, or of a co-reactant with Al or Zn, was found to raise the deposit steeply, to several layers. All four functionals put every checked deposition from a halide, a carbonyl or RuO4 too far uphill, by about half of its enthalpy's mean size, so a lack of growth, or etching, may be false even where they agree. This model missed our pass mark against published processes (70% of each outcome right, and temperatures within 50 K, better than guessing their median and 75% in order). So did an earlier version, whose cases guided its changes. It ran at its own doses, on flat faces, and is fitted to no case, but wasn't built blind to any. Growth counted, self-limited or not, at any temperature that the paper tried, unless one foreign solid stayed favoured. The figures are rev-vdW-DF2's. Its new cases are too few for a pass. Of 6 processes that grew the metal, it grew it in 3, but all of those are just old cases with one more dose. In 6 that grew an oxide or a nitride, it grew no metal, but nothing else either. For 7 precursors, its temperatures of decomposition were a mean 219 K from the published ones (42% of the absolute temperature; +162 K with its sign), or 120 K (23%; +40 K) if their carbon can become graphite, against 85 K for guessing their median. Many of the published ones are only upper bounds, and one is disputed. On the old cases, which are no test of the changes, it grew the metal in 19 of the 24 that did (RPBE in 4, and rev-vdW-DF2 in 2 if every adsorbate crowds every other), and wrongly in 3 of the 11 that didn't. It was off by 78 K (16%; +58 K) in 18 lowest reported temperatures of growth, against 47 K for guessing, and by 267 K (50%; +255 K) in 8 of decomposition, or 126 K (24%; +37 K) with graphite, against 86 K. Temperatures outside 50 to 650 °C count as those ends, and without graphite 9 of the 15 precursors didn't decompose below 650 °C. Most of the processes that grew the metal burn the ligands of Ru, Rh or Ir, and none confirms the model's growth from a chloride, or of a silicide or an aluminide. The model also missed our pass mark on published processes for Co, Cu, Ni, Pt, W and four nitrides, with no silicide or aluminide among them. They were listed beforehand, but the model was then changed after runs on closely related cycles, and a few weren't calculated. In rev-vdW-DF2 it grew the metal in 13 of 15 that did (7 if every adsorbate crowds every other, and 4 in RPBE), though two of those were only a Cu precursor's own decomposition. The count stayed at 13 until more of nitrogen's steps were added, which made it 14, but that came after these results had been seen, so the gain is no test. It grew the metal in just 2 of 12 more that had been set aside as poorer tests. It grew a conducting nitride in 2 of 10 that did, and only from 450 °C. Of 28 that gave an oxide, another nitride or nothing, it wrongly grew the conductor in 11 (4 with that crowding), and nothing in 14. With O₂ or O₃ as the only co-reactant, all 12 processes of Co, Cu, Ni and W really gave oxides, but it gave the metal in 7. It was off by a mean 122 K (23% of the absolute temperature; +89 K with its sign) in 11 lowest reported temperatures of growth, most of all on the nitrides, against 79 K for guessing their median. In 11 temperatures of decomposition, many only bounds and none on Cu or Ni, it was off by 264 K (51%; +264 K), or 135 K (26%; +84 K) with graphite, against 66 K. Those figures count as 650 °C the 2 that didn't grow below that, and the 7 that didn't decompose (1 with graphite)."], "members": [{"member": "Al₃Ti(110)", "note": "TiCl3 leaves as fast as its vapour pressure in the model allows at 175 to 225 °C in rev-vdW-DF2; 200 to 275 °C in r²SCAN+rVV10; 225 to 275 °C in optB88-vdW. That rate is an upper bound, and the pressure can be several powers of ten off, so any etching, onset or end of growth there is unsure. Up to 400 °C the film is etched as TiCl3 in only some functionals (300 °C in r²SCAN+rVV10; 325 to 400 °C in optB88-vdW; 150 to 400 °C in RPBE), so that may be their error. At 150 °C that gas's vapour pressure is about 1e-7 Pa in rev-vdW-DF2, 1e-8 Pa in r²SCAN+rVV10, 1e-9 Pa in optB88-vdW and 1e9 Pa in RPBE. In rev-vdW-DF2 at 250 to 350 °C a dose converts or removes nearly all of the main solid in the one layer within reach, so with a deeper reach it might go on. Near or below the simulated amounts of C*, DFT's layers rebuild the face or react, so their saturation is unsure, and a real face may go on reacting.", "rev-vdW-DF2": 0.0, "r²SCAN+rVV10": 0.0, "optB88-vdW": 0.0, "RPBE": 0.0}, {"member": "γ-TiAl(110)", "note": "TiCl3 leaves as fast as its vapour pressure in the model allows at 175 to 200 °C in rev-vdW-DF2; 200 °C in r²SCAN+rVV10; 225 °C in optB88-vdW. That rate is an upper bound, and the pressure can be several powers of ten off, so any etching, onset or end of growth there is unsure. Up to 400 °C the film is etched as TiCl3 in only some functionals (125 to 400 °C in RPBE), so that may be their error. At 125 °C that gas's vapour pressure is about 1e-8 Pa in rev-vdW-DF2, 1e-9 Pa in r²SCAN+rVV10, 1e-10 Pa in optB88-vdW and 1e8 Pa in RPBE. Near or below the simulated amounts of C* and Cl*, DFT's layers rebuild the face or react, so their saturation is unsure, and a real face may go on reacting.", "rev-vdW-DF2": 0.0, "r²SCAN+rVV10": 0.0, "optB88-vdW": 0.0, "RPBE": 0.0}], "agreement": {"margin": 25.0, "all methods but RPBE": {"on_each_member's_sign": {"agree": 0, "disagree": 0, "too_close_to_tell": 2}, "on_each_pair's_order": {"agree": 0, "disagree": 0, "too_close_to_tell": 1}}, "all methods": {"on_each_member's_sign": {"agree": 0, "disagree": 0, "too_close_to_tell": 2}, "on_each_pair's_order": {"agree": 0, "disagree": 0, "too_close_to_tell": 1}}, "r²SCAN+rVV10 against rev-vdW-DF2": {"on_each_member's_sign": {"agree": 0, "disagree": 0, "too_close_to_tell": 2}, "on_each_pair's_order": {"agree": 0, "disagree": 0, "too_close_to_tell": 1}, "mean_difference": 0.0, "mean_absolute_difference_as_percent_of_the_mean_size": null, "mean_absolute_difference_in_changes_between_members_as_percent_of_their_mean_size": null}, "optB88-vdW against rev-vdW-DF2": {"on_each_member's_sign": {"agree": 0, "disagree": 0, "too_close_to_tell": 2}, "on_each_pair's_order": {"agree": 0, "disagree": 0, "too_close_to_tell": 1}, "mean_difference": 0.0, "mean_absolute_difference_as_percent_of_the_mean_size": null, "mean_absolute_difference_in_changes_between_members_as_percent_of_their_mean_size": null}, "RPBE against rev-vdW-DF2": {"on_each_member's_sign": {"agree": 0, "disagree": 0, "too_close_to_tell": 2}, "on_each_pair's_order": {"agree": 0, "disagree": 0, "too_close_to_tell": 1}, "mean_difference": 0.0, "mean_absolute_difference_as_percent_of_the_mean_size": null, "mean_absolute_difference_in_changes_between_members_as_percent_of_their_mean_size": null}}}]}